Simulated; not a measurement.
{"formula": "CuPt2F12", "space_group": "P-1", "property": "magnetic ground state among collinear orders", "method": {"name": "r²SCAN+rVV10", "program": "dft", "known_error": "On oxides and halides that come out as metals without a U in our tests, it told rightly whether a magnet has a net moment or is an antiferromagnet in 25 of 44, and gave moments to 32 of 38 that have no magnetic order. Its competing phases and elements may have used one too. Put on one zero, their energies agreed within 0.13 meV per atom in nine of ten, but about one magnetic run in fifty ended in another state."}, "notes": ["The moments are spins alone, and a site's is that within a sphere whose radius is about 0.4 of its atom's shortest bond.", "A label such as F1 counts that element's sites, in the structure's order.", "The values with spin–orbit coupling rest on a further run, with no atom moved and the spins started along c. All the others leave it out.", "Without a U, r²SCAN+rVV10 can turn an insulating oxide or halide with moments into a metal.", "r²SCAN+rVV10 can give a metal moments that are too large, or that the real one lacks, and can choose the wrong order."], "caution": "Some of these results are doubtful; see the notes after them.", "structure": {"cell": {"a": 4.842, "b": 5.283, "c": 8.258, "alpha": 73.67, "beta": 89.55, "gamma": 63.22}, "sites": [["Cu", "1a", 0, 0, 0], ["Pt", "2i", 0.2518, 0.5052, 0.7479], ["F", "2i", 0.0394, 0.2511, 0.4465], ["F", "2i", 0.0355, 0.2492, 0.1231], ["F", "2i", 0.0439, 0.2502, 0.794], ["F", "2i", 0.4468, 0.7469, 0.7033], ["F", "2i", 0.4561, 0.7505, 0.0418], ["F", "2i", 0.4812, 0.7404, 0.3693]], "relaxed_in": "r²SCAN+rVV10", "starting_structure": "a guess, made by putting other elements into another crystal's structure, and relaxing or resizing it with learned potentials"}, "values": {"magnetic_order": "ferromagnetic", "kind_of_order_is_decided_in_this_method": true, "net_moment_μB_per_formula_unit": 3.0, "magnetisation_T": 0.2, "site_moments_μB": {"Cu": 1.0, "Pt": 0.27, "F1": 0.13, "F2": 0.1, "F3": 0.1, "F4": 0.09, "F5": 0.1, "F6": 0.1}, "spin_polarisation_at_fermi_level_percent": -100, "whole_band_gap_of_the_insulating_spin_eV": 3.14, "with_spin_orbit": {"sizes_of_spin_moments_μB": {"Cu": 0.98, "Pt": 0.21}, "net_spin_moment_μB_per_formula_unit": 2.53}, "without_it_on_the_same_k_points": {"sizes_of_spin_moments_μB": {"Cu": 1.0, "Pt": 0.27}, "net_spin_moment_μB_per_formula_unit": 3.0}, "list_of_orders": [{"order": "parallel spins", "energy_meV_per_magnetic_atom": 0}, {"order": "spins opposed in all of the Cu–Cu pairs at 4.84 Å, all at 5.28 Å and none at 8.26 Å", "energy_meV_per_magnetic_atom": 36}, {"order": "spins opposed in all of the Cu–Cu pairs at 4.84 Å, all at 5.28 Å and all at 8.26 Å", "energy_meV_per_magnetic_atom": 43}, {"order": "spins opposed in none of the Cu–Cu pairs at 4.84 Å, none at 5.28 Å and all at 8.26 Å", "energy_meV_per_magnetic_atom": 44}]}, "ground_state": {"method": "r²SCAN+rVV10", "program": "dft", "energy_above_hull_meV_per_atom": 0}, "notes_on_the_results": {"notes": ["By their coarse meshes of k-points, the list's energies can be several meV off.", "The polarisation is averaged over about 0.1 eV, and is negative since it favours the minority spin.", "This is the lowest state found from 18 collinear starts. The list's distances and energies, per Cu, are from rougher runs with fewer k-points, on the structure relaxed from parallel spins. With the two compared states relaxed and with the full k-points, the best other state lies 32 meV per Cu higher. The list leaves out further states, from +46 up.", "It is a half-metal, with its gap in the majority spin."]}}